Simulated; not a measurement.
{"formula": "Cs3ReF8", "space_group": "P6_3mc", "property": "Bader charges", "method": {"name": "r²SCAN, with Bader's analysis of the density", "program": "our DFT code", "known_error": "In our tests on over 100 crystals, our DFT code's and VASP's mean charges of an element differed by 0.01 e in the median, and by about 0.3 e at most, in perchlorates, where our DFT code's match a calculation with all the electrons."}, "notes": ["Sites are numbered by element in the order of the structure's list, and are given only where an element's atoms differ by 0.05 e or more.", "A Bader charge is not an oxidation state: in a salt it's usually smaller, and in an alloy it also counts how the atoms share the space.", "Our own script averages the atoms' charges, and gives any maximum of the density on a bond between two like atoms of a non-metal or metalloid to those atoms.", "The values leave out spin–orbit coupling.", "The remaining notes are on the crystal's structure and ground state.", "With spin–orbit coupling a gap in r²SCAN is usually too narrow, so it needn't be nearer the real one than the gap without.", "The magnetic orders were compared without spin–orbit coupling, which is strong on Re, and can change which is lowest.", "r²SCAN can choose the wrong magnetic order, or give one to a crystal that really has none."], "caution": "The crystal's structure or ground state is in some doubt; see the notes after the results.", "structure": {"cell": {"a": 8.937, "c": 6.953}, "sites": [["Cs", "6c", 0.1584, 0.8416, 0], ["Re", "2b", "1/3", "2/3", 0.4933], ["F", "2a", 0, 0, 0.2539], ["F", "2b", "1/3", "2/3", 0.773], ["F", "6c", 0.2115, 0.7885, 0.5724], ["F", "6c", 0.4301, 0.5699, 0.3167]], "relaxed_in": "r²SCAN", "starting_structure": "a guess, made by putting other elements into another crystal's structure, and relaxing or resizing it with learned potentials"}, "values": {"mean_charges_e": {"Cs": 0.93, "Re": 2.91, "F": -0.71}, "charges_of_unlike_sites_e": {"F1": -0.88, "F2": -0.66, "F3": -0.7, "F4": -0.69}, "mean_basin_volumes_Å3": {"Cs": 35.1, "Re": 10.2, "F": 15.6}}, "ground_state": {"method": "r²SCAN", "program": "our DFT code", "energy_above_hull_meV_per_atom": 0, "magnetic_order": "ferromagnetic", "kind_of_order_is_decided_in_this_method": false}, "notes_on_the_results": {"notes": ["The remaining notes are on the crystal's structure and ground state.", "The magnetic order is undecided, since the lowest states are too close to rank with confidence.", "Without a U, the gap in r²SCAN of a compound with moments on an open d shell can be several times too narrow."]}, "run_times": {"this_property": ["Our DFT code, r²SCAN single point with Bader charges (24 atoms, 150 k-points, spin-polarised): 69 s on 16 vCPUs (Intel Xeon)."]}}